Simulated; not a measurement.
{"material": "F-43m ScNiSb(110) on Fm-3m BaSe(100)", "family": "junctions of semiconductors and insulators", "design": {"substrate": "BaSe", "film": "ScNiSb", "fit": 1}, "method": "One abrupt interface between two stoichiometric slabs in vacuum, at 0 K, with the film strained to the substrate. Indices are on the axes of each space group's standard setting. Each crystal was relaxed beforehand in r²SCAN+rVV10 in VASP. The learned potential PET-MAD ranked its faces and endings, and with D3 chose the arrangement, and but for magnetic metals and some other magnets set the film's thinning and inner displacements and each slab's far face, which DFT holds as they are. r²SCAN+rVV10 in our DFT code (PAW, 480 eV, dipole correction) relaxed up to 6 Å on each side of the interface, and the same atoms of each slab alone, for up to three pairs of endings. The values are those of the pair with the highest work of separation less the cost of its two cuts, which is the potential's less what the bare slabs gain in DFT. Band edges are those of the unstrained bulk crystals in HSE06, plus any spin–orbit shift from r²SCAN in VASP, lined up by the atoms' potentials in each slab's middle, and followed to the interface along any field there.", "check_against_measurements": {"summary": "The valence offsets were compared with published measurements on 103 pairs, whatever face was measured, and the conduction offsets on 40, many of them derived from measured gaps. They were 0.91 and 0.93 eV off (root mean square). Half of the valence offsets were within 0.38 eV, but 19 missed by over 1 eV, and the worst by 3.9 eV. Sorted afterwards, those with a face that is said to be made neutral by a partly filled plane, or with a warning of a field, did no better than predicting no change, and those with a gap of over 6 eV were about 1.2 eV off. The work and the dipole are unchecked. About a fifth of the library was added after this comparison: most of its magnets, ordered alloys and semimetals, every crystal of over 24 atoms, and those with Pr, Nd or a noble gas.", "properties": {"valence offset": {"bar": "missed, with a mean error in a change of 0.92 eV, against a bar of 0.35 and 1.76 for predicting no change", "least_change_taken_as_resolved": "0.95 eV"}, "conduction offset": {"bar": "missed, with a mean error in a change of 0.70 eV, against a bar of 0.35 and 1.42 for predicting no change", "least_change_taken_as_resolved": "0.95 eV"}}}, "known_limit": "Our DFT code often warns that a k-mesh, which is shifted off Γ, lacks the crystal's symmetry. For 107 bulk crystals with that warning, the HSE06 gaps were within 0.1 eV of VASP's. Its effect on the slabs is untested.", "warnings": ["Nothing tests how far the two crystals would react in time, or whether this interface could be grown. Other faces, endings or oxygen contents can give very different values."], "caution": "Some of these results are doubtful; see the notes after them.", "substrate": {"formula": "BaSe", "space_group": "Fm-3m", "lattice_lengths_A": [6.609, 6.609, 6.609], "face": "(100)", "cells_in_the_ending": 1, "outer_planes_before_relaxing": "BaSe, BaSe at 3.3 Å", "on_the_relaxed_bare_face": "each element's outermost atom lies at a depth of 0.0 Å for Se and 0.0 Å for Ba", "hse06_gap_eV": 2.67, "r2scan_rvv10_gap_without_spin_orbit_coupling_eV": 2.31, "spin_orbit_coupling_included": true, "bare_ionisation_energy_eV": 4.77, "bare_electron_affinity_eV": 2.1}, "film": {"formula": "ScNiSb", "space_group": "F-43m", "lattice_lengths_A": [6.066, 6.066, 6.066], "face": "(110)", "cells_in_the_ending": 1, "outer_planes_before_relaxing": "ScNiSb, ScNiSb at 2.1 Å", "on_the_relaxed_bare_face": "each element's outermost atom lies at a depth of 0.0 Å for Sb, 0.2 Å for Sc and 0.3 Å for Ni", "note": "The lattice lengths are the unstrained crystal's, and the bare levels the strained film's.", "hse06_gap_eV": 0.36, "r2scan_rvv10_gap_without_spin_orbit_coupling_eV": 0.35, "spin_orbit_coupling_included": true, "bare_ionisation_energy_eV": 3.96, "bare_electron_affinity_eV": 3.6}, "fit": "5 cells of ScNiSb(110) on 6 of BaSe(100), with [1-11] along [01-3], in 131.0 Å² and 237 atoms; the film is strained by +3.4% and −2.5% in the plane and +0.0% along its normal", "values": {"valence_offset_eV": 2.6, "conduction_offset_eV": 0.3, "work_of_separation_J_per_m2": 0.74, "shortest_distance_across_A": 2.47, "interface_dipole_eV": 1.8, "alignment": "staggered (type II), with the lower conduction edge in BaSe and the higher valence edge in ScNiSb"}, "standard_errors": {"valence_offset_eV": 0.2, "conduction_offset_eV": 0.2, "interface_dipole_eV": 0.2}, "definitions": {"valence_offset_eV": "The film's valence edge less the substrate's.", "conduction_offset_eV": "The film's conduction edge less the substrate's.", "work_of_separation_J_per_m2": "The energy to part the interface into two relaxed slabs, with the film still strained.", "shortest_distance_across_A": "The shortest distance between an atom of the substrate and one of the film.", "interface_dipole_eV": "How far joining raises the film's levels against the substrate's, from where a common vacuum level puts them.", "standard_errors": "Rough allowances for tied endings, a field in a slab, charge in r²SCAN's bands or a semimetal's gap on the k-mesh. They aren't statistical, and leave out the method's own error."}, "search": ["the learned potential PET-MAD, with D3's dispersion, relaxed 32 placings, and has a work of separation of 0.81 J/m² for this one", "BaSe ends, before relaxing and in one cell of its face, in BaSe, BaSe at 3.3 Å", "ScNiSb ends, before relaxing and in one cell of its face, in ScNiSb, ScNiSb at 2.1 Å"], "other_endings": [], "bonding": "shortest distance across 2.47 Å (Ni–Se, the film's atom first); contacts within 1.17 times their covalent radii and 0.7 Å of both atoms' shortest: Ni–Se 1.5 per nm² at 2.47–2.63 Å, Sc–Se 4.6 per nm² at 2.78–3.15 Å, Sb–Ba 3.8 per nm² at 3.31–3.77 Å, Ni–Ba 3.1 per nm² at 3.34–3.93 Å, Sc–Ba 0.8 per nm² at 3.60 Å", "structure": {"cell_A": [[4.673, 9.347, 0.0], [-9.347, 9.347, 0.0], [0.0, 0.0, 56.0]], "symbols": "Ba Se Ba Se Ba Se Ba Se Ba Se Ba Se Ba Se Ba Se Ba Se Ba Se Ba Se Ba Se Ba Se Ba Se Ba Se Ba Se Ba Se Ba Se Ba Se Ba Se Ba Se Ba Se Ba Se Ba Se Ba Se Ba Se Ba Se Ba Se Ba Se Ba Se Ba Se Ba Se Ba Se Ba Se Ba Se Ba Se Sc Ni Sb Sc Ni Sb Sc Ni Sb Sc Ni Sb Sc Ni Sb Sc Ni Sb Sc Ni Sb Sc Ni Sb Sc Ni Sb Sc Ni Sb Sc Ni Sb Sc Ni Sb Sc Ni Sb Sc Ni Sb Sc Ni Sb Sc Ni Sb Sc Ni Sb Sc Ni Sb Sc Ni Sb Sc Ni Sb Sc Ni Sb Sc Ni Sb Sc Ni Sb Sc Ni Sb Sc Ni Sb Sc Ni Sb Sc Ni Sb Sc Ni Sb Sc Ni Sb Sc Ni Sb Sc Ni Sb Sc Ni Sb Sc Ni Sb Sc Ni Sb Sc Ni Sb Sc Ni Sb Sc Ni Sb Sc Ni Sb Sc Ni Sb Sc Ni Sb Sc Ni Sb Sc Ni Sb Sc Ni Sb Sc Ni Sb Sc Ni Sb Sc Ni Sb Sc Ni Sb Sc Ni Sb Sc Ni Sb Sc Ni Sb Sc Ni Sb Sc Ni Sb Sc Ni Sb Sc Ni Sb Sc Ni Sb", "substrate_atoms": 72, "positions_from_the_learned_potential_A": [[-2.33, 7.01, 7.42], [-4.67, 4.68, 7.39], [-4.67, 4.68, 10.65], [-2.34, 7.02, 10.65], [-2.34, 7.01, 13.97], [-4.67, 4.67, 13.97], [-4.67, 4.67, 17.27], [-2.34, 7.01, 17.27], [-2.3, 6.98, 20.47], [-4.64, 4.67, 20.57], [-0.13, 13.97, 23.77], [-2.26, 6.12, 25.23], [-2.33, 11.69, 7.42], [-4.67, 9.35, 7.39], [-4.67, 9.35, 10.65], [-2.34, 11.69, 10.65], [-2.34, 11.68, 13.97], [-4.67, 9.35, 13.97], [-4.67, 9.35, 17.27], [-2.34, 11.68, 17.27], [-2.4, 11.72, 20.63], [-4.58, 9.3, 20.67], [-4.5, 9.17, 24.11], [-2.63, 11.97, 24.04], [-7.01, 7.01, 7.42], [-4.67, 14.03, 7.39], [-4.67, 14.03, 10.65], [-7.01, 7.02, 10.65], [-2.34, 16.36, 13.97], [-4.67, 14.02, 13.97], [-4.67, 14.02, 17.27], [-7.01, 7.01, 17.27], [-7.0, 7.0, 20.5], [-4.79, 14.06, 20.62], [-4.88, 14.2, 23.91], [-2.33, 16.27, 23.59], [-7.01, 11.69, 7.42], [0.0, 0.01, 7.39], [-9.34, 9.35, 10.65], [-7.01, 11.69, 10.65], [-7.01, 11.68, 13.97], [0.0, 0.0, 13.97], [0.0, 0.0, 17.27], [-7.01, 11.68, 17.27], [-6.97, 11.61, 20.63], [-4.68, 18.65, 20.57], [-9.2, 9.24, 23.84], [-6.85, 11.39, 24.07], [2.34, 7.01, 7.42], [0.0, 4.68, 7.39], [0.0, 4.68, 10.65], [2.34, 7.02, 10.65], [2.34, 7.01, 13.97], [0.0, 4.67, 13.97], [0.0, 4.67, 17.27], [2.34, 7.01, 17.27], [2.28, 7.06, 20.48], [0.06, 4.71, 20.66], [0.07, 4.34, 24.0], [1.95, 7.46, 24.98], [-2.33, 2.34, 7.42], [0.0, 9.35, 7.39], [0.0, 9.35, 10.65], [-2.34, 2.34, 10.65], [2.34, 11.68, 13.97], [0.0, 9.35, 13.97], [0.0, 9.35, 17.27], [-2.34, 2.34, 17.27], [2.35, 11.66, 20.46], [-0.07, 9.34, 20.76], [0.1, 9.93, 24.2], [-2.19, 2.33, 23.5], [-0.29, 6.95, 48.42], [-4.25, 10.19, 48.28], [-1.71, 9.78, 48.61], [-3.57, 8.84, 46.36], [-1.0, 8.38, 46.32], [-4.98, 11.66, 46.32], [-0.3, 6.98, 44.19], [-4.28, 10.25, 44.19], [-1.7, 9.77, 44.2], [-3.58, 8.85, 42.07], [-1.01, 8.38, 42.07], [-2.17, 6.04, 42.07], [-3.11, 12.59, 39.92], [-4.28, 10.25, 39.92], [-1.7, 9.77, 39.92], [-3.58, 8.85, 37.78], [-1.01, 8.38, 37.78], [-2.17, 6.04, 37.78], [-0.31, 6.98, 35.63], [-4.28, 10.25, 35.63], [-1.7, 9.77, 35.63], [-3.58, 8.85, 33.49], [-1.01, 8.38, 33.49], [-2.17, 6.04, 33.49], [-0.3, 6.98, 31.37], [-4.28, 10.26, 31.35], [-1.7, 9.77, 31.36], [-3.6, 8.85, 29.23], [-0.99, 8.36, 29.23], [-2.15, 6.06, 29.26], [-0.29, 7.0, 27.0], [-4.28, 10.19, 27.25], [-1.71, 9.74, 27.09], [-3.1, 12.56, 48.42], [2.29, 6.45, 48.28], [-4.51, 15.39, 48.61], [-6.38, 14.45, 46.36], [-3.81, 13.99, 46.32], [1.56, 7.92, 46.32], [-3.11, 12.59, 44.19], [2.27, 6.51, 44.19], [-4.51, 15.38, 44.2], [-6.38, 14.46, 42.07], [-3.81, 13.99, 42.07], [-4.97, 11.64, 42.07], [3.43, 8.85, 39.92], [2.27, 6.51, 39.92], [-4.51, 15.38, 39.92], [-6.38, 14.46, 37.78], [-3.81, 13.99, 37.78], [-4.97, 11.64, 37.78], [-3.11, 12.59, 35.63], [2.27, 6.51, 35.63], [-4.51, 15.38, 35.63], [-6.38, 14.46, 33.49], [-3.81, 13.99, 33.49], [-4.97, 11.64, 33.49], [-3.11, 12.58, 31.35], [2.27, 6.51, 31.37], [-4.5, 15.37, 31.36], [-6.36, 14.47, 29.22], [-3.79, 13.97, 29.23], [-4.98, 11.68, 29.17], [-2.99, 12.45, 26.88], [2.3, 6.47, 27.16], [-4.44, 15.37, 27.08], [3.45, 8.82, 48.42], [-0.51, 12.06, 48.28], [2.03, 11.65, 48.61], [0.17, 10.71, 46.36], [2.74, 10.25, 46.32], [-1.24, 13.53, 46.32], [3.43, 8.85, 44.19], [-0.54, 12.12, 44.19], [2.04, 11.64, 44.2], [0.16, 10.72, 42.07], [2.73, 10.25, 42.07], [1.57, 7.9, 42.07], [-4.04, 5.11, 39.92], [-0.54, 12.12, 39.92], [2.04, 11.64, 39.92], [0.16, 10.72, 37.78], [2.73, 10.25, 37.78], [1.57, 7.9, 37.78], [3.43, 8.85, 35.63], [-0.54, 12.12, 35.63], [2.04, 11.64, 35.63], [0.16, 10.72, 33.49], [2.73, 10.25, 33.49], [1.57, 7.9, 33.49], [3.44, 8.85, 31.35], [-0.55, 12.12, 31.36], [2.03, 11.64, 31.37], [0.18, 10.73, 29.21], [2.72, 10.25, 29.26], [1.56, 7.9, 29.23], [3.37, 8.82, 27.13], [-0.49, 12.1, 27.21], [2.05, 11.64, 27.02], [-4.03, 5.08, 48.42], [-7.99, 8.32, 48.28], [-5.45, 7.91, 48.61], [-2.64, 16.32, 46.36], [-4.74, 6.51, 46.32], [-8.72, 9.79, 46.32], [-4.04, 5.11, 44.19], [-8.02, 8.38, 44.19], [-5.44, 7.9, 44.2], [-2.64, 16.33, 42.07], [-4.74, 6.51, 42.07], [-1.23, 13.51, 42.07], [-6.85, 10.72, 39.92], [-8.02, 8.38, 39.92], [-5.44, 7.9, 39.92], [-2.64, 16.33, 37.78], [-4.74, 6.51, 37.78], [-1.23, 13.51, 37.78], [-4.04, 5.11, 35.63], [-8.02, 8.38, 35.63], [-5.44, 7.9, 35.63], [-2.64, 16.33, 33.49], [-4.74, 6.51, 33.49], [-1.23, 13.51, 33.49], [-4.05, 5.11, 31.36], [-8.02, 8.39, 31.36], [-5.45, 7.91, 31.38], [-2.65, 16.34, 29.23], [-4.74, 6.51, 29.28], [-1.26, 13.52, 29.2], [-4.0, 5.2, 27.19], [-8.08, 8.44, 27.2], [-5.53, 7.9, 27.09], [-6.83, 10.69, 48.42], [-1.45, 4.58, 48.28], [1.1, 4.17, 48.61], [-0.77, 3.24, 46.36], [-7.55, 12.12, 46.32], [-2.18, 6.05, 46.32], [-6.85, 10.72, 44.19], [-1.47, 4.64, 44.19], [1.1, 4.17, 44.2], [-0.77, 3.24, 42.07], [-7.55, 12.12, 42.07], [-8.71, 9.77, 42.07], [-0.31, 6.98, 39.92], [-1.47, 4.64, 39.92], [1.1, 4.17, 39.92], [-0.77, 3.24, 37.78], [-7.55, 12.12, 37.78], [-8.71, 9.77, 37.78], [-6.85, 10.72, 35.63], [-1.47, 4.64, 35.63], [1.1, 4.17, 35.63], [-0.77, 3.24, 33.49], [-7.55, 12.12, 33.49], [-8.71, 9.77, 33.49], [-6.84, 10.73, 31.35], [-1.47, 4.64, 31.37], [1.1, 4.16, 31.36], [-0.81, 3.24, 29.21], [-7.54, 12.11, 29.25], [-8.72, 9.83, 29.2], [-6.87, 10.77, 26.88], [-1.47, 4.67, 27.15], [1.11, 4.18, 27.16]], "relaxed_positions_A": [[-2.33, 7.01, 7.42], [-4.67, 4.68, 7.39], [-4.67, 4.68, 10.65], [-2.34, 7.02, 10.65], [-2.34, 7.01, 13.97], [-4.67, 4.67, 13.97], [-4.67, 4.67, 17.27], [-2.34, 7.01, 17.27], [-2.3, 6.98, 20.51], [-4.66, 4.68, 20.55], [-0.1, 14.0, 23.8], [-2.26, 6.2, 25.19], [-2.33, 11.69, 7.42], [-4.67, 9.35, 7.39], [-4.67, 9.35, 10.65], [-2.34, 11.69, 10.65], [-2.34, 11.68, 13.97], [-4.67, 9.35, 13.97], [-4.67, 9.35, 17.27], [-2.34, 11.68, 17.27], [-2.4, 11.72, 20.68], [-4.58, 9.3, 20.64], [-4.48, 9.12, 24.12], [-2.58, 11.97, 24.1], [-7.01, 7.01, 7.42], [-4.67, 14.03, 7.39], [-4.67, 14.03, 10.65], [-7.01, 7.02, 10.65], [-2.34, 16.36, 13.97], [-4.67, 14.02, 13.97], [-4.67, 14.02, 17.27], [-7.01, 7.01, 17.27], [-7.01, 7.01, 20.52], [-4.78, 14.05, 20.6], [-4.9, 14.23, 23.96], [-2.35, 16.31, 23.58], [-7.01, 11.69, 7.42], [0.0, 0.01, 7.39], [-9.34, 9.35, 10.65], [-7.01, 11.69, 10.65], [-7.01, 11.68, 13.97], [0.0, 0.0, 13.97], [0.0, 0.0, 17.27], [-7.01, 11.68, 17.27], [-6.97, 11.62, 20.67], [-4.68, 18.67, 20.55], [-9.24, 9.31, 23.86], [-6.8, 11.39, 24.07], [2.34, 7.01, 7.42], [0.0, 4.68, 7.39], [0.0, 4.68, 10.65], [2.34, 7.02, 10.65], [2.34, 7.01, 13.97], [0.0, 4.67, 13.97], [0.0, 4.67, 17.27], [2.34, 7.01, 17.27], [2.3, 7.07, 20.54], [0.08, 4.71, 20.6], [0.11, 4.44, 23.99], [1.99, 7.42, 24.89], [-2.33, 2.34, 7.42], [0.0, 9.35, 7.39], [0.0, 9.35, 10.65], [-2.34, 2.34, 10.65], [2.34, 11.68, 13.97], [0.0, 9.35, 13.97], [0.0, 9.35, 17.27], [-2.34, 2.34, 17.27], [2.34, 11.68, 20.45], [-0.07, 9.35, 20.72], [0.15, 9.93, 24.22], [-2.17, 2.42, 23.45], [-0.3, 6.95, 48.43], [-4.26, 10.19, 48.29], [-1.71, 9.78, 48.61], [-3.58, 8.84, 46.36], [-1.01, 8.38, 46.33], [-4.99, 11.66, 46.33], [-0.31, 6.98, 44.2], [-4.28, 10.25, 44.2], [-1.71, 9.77, 44.2], [-3.58, 8.85, 42.08], [-1.01, 8.38, 42.07], [-2.18, 6.03, 42.08], [-3.12, 12.59, 39.93], [-4.28, 10.25, 39.93], [-1.71, 9.77, 39.93], [-3.58, 8.85, 37.79], [-1.01, 8.38, 37.78], [-2.18, 6.03, 37.78], [-0.31, 6.98, 35.64], [-4.28, 10.25, 35.64], [-1.71, 9.77, 35.64], [-3.58, 8.85, 33.49], [-1.01, 8.38, 33.49], [-2.18, 6.03, 33.49], [-0.3, 6.97, 31.38], [-4.29, 10.26, 31.36], [-1.7, 9.77, 31.36], [-3.59, 8.84, 29.23], [-0.99, 8.34, 29.23], [-2.14, 6.05, 29.26], [-0.3, 6.98, 27.0], [-4.27, 10.2, 27.27], [-1.7, 9.74, 27.1], [-3.1, 12.56, 48.43], [2.29, 6.45, 48.29], [-4.52, 15.39, 48.61], [-6.38, 14.45, 46.36], [-3.81, 13.99, 46.33], [1.56, 7.92, 46.33], [-3.12, 12.59, 44.2], [2.26, 6.51, 44.2], [-4.51, 15.38, 44.2], [-6.39, 14.46, 42.08], [-3.82, 13.99, 42.07], [-4.98, 11.64, 42.08], [3.43, 8.85, 39.93], [2.26, 6.51, 39.93], [-4.51, 15.38, 39.93], [-6.39, 14.46, 37.79], [-3.82, 13.99, 37.78], [-4.98, 11.64, 37.78], [-3.12, 12.59, 35.64], [2.26, 6.51, 35.64], [-4.51, 15.38, 35.64], [-6.39, 14.46, 33.49], [-3.82, 13.99, 33.49], [-4.98, 11.64, 33.49], [-3.12, 12.58, 31.34], [2.26, 6.51, 31.37], [-4.5, 15.37, 31.36], [-6.37, 14.47, 29.21], [-3.77, 13.95, 29.23], [-5.0, 11.69, 29.16], [-2.99, 12.47, 26.93], [2.27, 6.46, 27.15], [-4.45, 15.37, 27.1], [3.44, 8.82, 48.43], [-0.52, 12.06, 48.29], [2.03, 11.65, 48.61], [0.16, 10.71, 46.36], [2.73, 10.25, 46.33], [-1.25, 13.53, 46.33], [3.43, 8.85, 44.2], [-0.54, 12.12, 44.2], [2.03, 11.64, 44.2], [0.16, 10.72, 42.08], [2.73, 10.25, 42.07], [1.56, 7.9, 42.08], [-4.05, 5.11, 39.93], [-0.54, 12.12, 39.93], [2.03, 11.64, 39.93], [0.16, 10.72, 37.79], [2.73, 10.25, 37.78], [1.56, 7.9, 37.78], [3.43, 8.85, 35.64], [-0.54, 12.12, 35.64], [2.03, 11.64, 35.64], [0.16, 10.72, 33.49], [2.73, 10.25, 33.49], [1.56, 7.9, 33.49], [3.43, 8.84, 31.34], [-0.55, 12.12, 31.36], [2.03, 11.64, 31.36], [0.17, 10.71, 29.22], [2.72, 10.2, 29.24], [1.54, 7.87, 29.22], [3.33, 8.77, 27.11], [-0.49, 12.11, 27.22], [2.05, 11.63, 26.99], [-4.04, 5.08, 48.43], [-7.99, 8.32, 48.29], [-5.45, 7.91, 48.61], [-2.64, 16.32, 46.36], [-4.75, 6.51, 46.33], [-8.73, 9.79, 46.33], [-4.05, 5.11, 44.2], [-8.02, 8.38, 44.2], [-5.45, 7.9, 44.2], [-2.65, 16.33, 42.08], [-4.75, 6.51, 42.07], [-1.24, 13.51, 42.08], [-6.85, 10.72, 39.93], [-8.02, 8.38, 39.93], [-5.45, 7.9, 39.93], [-2.65, 16.33, 37.79], [-4.75, 6.51, 37.78], [-1.24, 13.51, 37.78], [-4.05, 5.11, 35.64], [-8.02, 8.38, 35.64], [-5.45, 7.9, 35.64], [-2.65, 16.33, 33.49], [-4.75, 6.51, 33.49], [-1.24, 13.51, 33.49], [-4.05, 5.1, 31.36], [-8.03, 8.39, 31.35], [-5.45, 7.91, 31.37], [-2.65, 16.34, 29.23], [-4.73, 6.49, 29.27], [-1.25, 13.53, 29.2], [-3.96, 5.2, 27.19], [-8.07, 8.42, 27.18], [-5.52, 7.9, 27.1], [-6.84, 10.69, 48.43], [-1.45, 4.58, 48.29], [1.09, 4.17, 48.61], [-0.77, 3.23, 46.36], [-7.55, 12.12, 46.33], [-2.18, 6.05, 46.33], [-6.85, 10.72, 44.2], [-1.48, 4.64, 44.2], [1.1, 4.16, 44.2], [-0.78, 3.24, 42.08], [-7.55, 12.12, 42.07], [-8.72, 9.77, 42.08], [-0.31, 6.98, 39.93], [-1.48, 4.64, 39.93], [1.1, 4.16, 39.93], [-0.78, 3.24, 37.79], [-7.55, 12.12, 37.78], [-8.72, 9.77, 37.78], [-6.85, 10.72, 35.64], [-1.48, 4.64, 35.64], [1.1, 4.16, 35.64], [-0.78, 3.24, 33.49], [-7.55, 12.12, 33.49], [-8.72, 9.77, 33.49], [-6.85, 10.72, 31.33], [-1.48, 4.64, 31.37], [1.1, 4.15, 31.35], [-0.82, 3.25, 29.2], [-7.55, 12.1, 29.23], [-8.73, 9.83, 29.17], [-6.9, 10.81, 26.9], [-1.47, 4.67, 27.18], [1.1, 4.16, 27.14]], "largest_force_eV_per_A": 0.016}, "notes_on_the_results": {"warnings": ["In r²SCAN's narrower gaps the two crystals' bands overlap, so charge that passes between them may make the offsets too small.", "The joined cell has rearranged, moving an atom of Se in BaSe by 1.5 Å, and another search could end elsewhere."]}, "run_times": ["structure search with the learned potential PET-MAD and D3 (237 atoms): 210 s on 16 vCPUs (Intel Xeon).", "r²SCAN+rVV10 potentials and edges of a bulk crystal in our DFT code, 2 runs (2 to 3 atoms): 5 to 7 s each on 16 vCPUs (AMD EPYC, Intel Xeon).", "HSE06 band edges of a bulk crystal in our DFT code, 2 runs (2 to 3 atoms): 6 to 17 s each on 16 vCPUs (AMD EPYC).", "r²SCAN+rVV10 relaxation of a slab in our DFT code, 3 runs (72 to 237 atoms): 63 to 1,780 s each on 16 vCPUs (Intel Xeon).", "r²SCAN+rVV10 single point of a slab in our DFT code, 3 runs (72 to 237 atoms): 60 to 623 s each on 16 vCPUs (Intel Xeon)."]}